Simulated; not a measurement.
{"material": "Fm-3m Co₂FeAl(100) on F-43m ZnTe(100)", "family": "metals on semiconductors and insulators", "design": {"substrate": "ZnTe", "film": "Co2FeAl", "fit": 1}, "method": "One abrupt interface between two stoichiometric slabs in vacuum, at 0 K, with the film strained to the substrate. Indices are on the axes of each space group's standard setting. Each crystal was relaxed beforehand in r²SCAN+rVV10 in VASP. The learned potential PET-MAD ranked its faces and endings, and with D3 chose the arrangement, and but for magnetic metals and some other magnets set the film's thinning and inner displacements and each slab's far face, which DFT holds as they are. r²SCAN+rVV10 in our DFT code (PAW, 480 eV, dipole correction) relaxed up to 6 Å on each side of the interface, and the same atoms of each slab alone, for up to three pairs of endings. The values are those of the pair with the highest work of separation less the cost of its two cuts, which is the potential's less what the bare slabs gain in DFT. Band edges are those of the unstrained bulk crystals in HSE06, plus any spin–orbit shift from r²SCAN in VASP, lined up by the atoms' potentials in each slab's middle, and followed to the interface along any field there.", "check_against_measurements": {"summary": "The barriers were compared with published measurements on 249 pairs, whatever face was measured and with a pair's two barriers related by its measured gap, and were 0.45 eV off for electrons and 0.53 for holes (root mean square), with the largest misses on wide gaps. Their differences between two substrates under one metal beat predicting none, though for electrons only narrowly without the gaps of over 5 eV, but those between two metals on one substrate didn't: they were 0.44 eV off against 0.38, though 70% of those measured at 0.2 eV or more had the right sign. The works were compared with those of 62 pairs, mostly from liquid drops on ceramics or glass and then raised by 28% (the median by which the solid metals' calculated surface energies exceed their liquids' measured surface tensions), and were 0.76 J/m² too high on average, most of all on nitrides, SiC and diamond, and their differences were worse than predicting none (1.04 against 0.54 J/m²). The dipole is unchecked. Where two metals' barriers were calculated to differ by 0.65 eV or more, the measured difference was typically a third of that, so a ranking of metals is the calculation's, and may not hold in real contacts. The 25 electron barriers that were calculated at 0.6 eV or less, with 1.5 eV or more for holes, were 0.5 eV too low on average. About a fifth of the library was added after this comparison: most of its magnets, ordered alloys and semimetals, every crystal of over 24 atoms, and those with Pr, Nd or a noble gas. Eleven electron barriers with those metals, seven of them Cr's, were then 0.77 eV off, or 0.43 without Cr on BN, which was 2.2 eV too low. Three more were stopped unfinished.", "properties": {"electron barrier": {"bar": "missed, with an error in a change of substrate of 0.63 eV, against a bar of 0.40 and 1.31 for predicting no change", "least_change_taken_as_resolved": "0.65 eV"}, "hole barrier": {"bar": "missed, with an error in a change of substrate of 0.80 eV, against a bar of 0.40 and 1.71 for predicting no change", "least_change_taken_as_resolved": "0.8 eV"}}, "failed": {"a barrier's change between two metals on one substrate": "an error of 0.44 eV, against a bar of 0.40 and 0.38 for predicting no change", "work of separation": "an error in a change of 1.04 J/m², against a bar of 0.45 and 0.54 for predicting no change"}}, "known_limit": "Against measurements of liquid metals on crystals with a gap, this method's works of separation did worse than predicting no change. They are those of ideal, clean faces, and can be many times the measured ones, above all on diamond, SiC and nitrides. Our DFT code often warns that a k-mesh, which is shifted off Γ, lacks the crystal's symmetry. For 107 bulk crystals with that warning, the HSE06 gaps were within 0.1 eV of VASP's. Its effect on the slabs is untested.", "warnings": ["Nothing tests how far the two crystals would react in time, or whether this interface could be grown. Other faces, endings or oxygen contents can give very different values."], "caution": "Some of these results are doubtful; see the notes after them.", "substrate": {"formula": "ZnTe", "space_group": "F-43m", "lattice_lengths_A": [6.085, 6.085, 6.085], "face": "(100)", "cells_in_the_ending": 2, "outer_planes_before_relaxing": "Te, Zn₂ at 1.5 Å", "on_the_relaxed_bare_face": "each element's outermost atom lies at a depth of 0.0 Å for Te and 1.9 Å for Zn", "hse06_gap_eV": 2.03, "r2scan_rvv10_gap_without_spin_orbit_coupling_eV": 1.83, "spin_orbit_coupling_included": true, "bare_ionisation_energy_eV": 6.17, "bare_electron_affinity_eV": 4.14}, "film": {"formula": "Co2FeAl", "space_group": "Fm-3m", "lattice_lengths_A": [5.644, 5.644, 5.644], "face": "(100)", "cells_in_the_ending": 1, "outer_planes_before_relaxing": "Co₂, FeAl at 1.4 Å, Co₂ at 2.8 Å", "on_the_relaxed_bare_face": "each element's outermost atom lies at a depth of 0.0 Å for Co, 1.6 Å for Al and 1.6 Å for Fe", "note": "The lattice lengths are the unstrained crystal's, and the bare levels the strained film's.", "bare_work_function_eV": 4.19}, "fit": "5 cells of Co₂FeAl(100) on 4 of ZnTe(100), with [031] along [01-1], in 74.1 Å² and 148 atoms; the film is strained by −3.6% and −3.6% in the plane and +3.9% along its normal", "values": {"electron_barrier_eV": 1.52, "hole_barrier_eV": 0.51, "work_of_separation_J_per_m2": 1.94, "shortest_distance_across_A": 2.38, "interface_dipole_eV": -1.47}, "standard_errors": {}, "definitions": {"electron_barrier_eV": "The substrate's conduction edge less the Fermi level.", "hole_barrier_eV": "The Fermi level less the substrate's valence edge.", "work_of_separation_J_per_m2": "The energy to part the interface into two relaxed slabs, with the film still strained.", "shortest_distance_across_A": "The shortest distance between an atom of the substrate and one of the film.", "interface_dipole_eV": "How far joining raises the film's levels against the substrate's, from where a common vacuum level puts them."}, "search": ["the learned potential PET-MAD, with D3's dispersion, relaxed 32 placings of 4 pairs of endings, and has a work of separation of 1.91 J/m² for this one", "ZnTe(100) is made neutral by a partly filled outer plane, and ends, before relaxing and in 2 cells of its face, in Te, Zn₂ at 1.5 Å", "Co₂FeAl ends, before relaxing and in one cell of its face, in Co₂, FeAl at 1.4 Å, Co₂ at 2.8 Å", "the potential has no spin, and was given Ni in place of Co and Cr in place of Fe", "in the search, ferromagnetic Co₂FeAl kept its bulk's structure throughout"], "other_endings": ["in the same DFT with ZnTe ending in Zn, Te₂ at 1.5 Å, which ranks 0.17 J/m² behind: electron barrier 0.87 eV, hole barrier 1.17 eV, dipole +0.19 eV and work of separation 1.55 J/m², with a bare ionisation energy of 5.16 eV for ZnTe and Co–Zn nearest across (its joined cell's furthest atom, of Zn, moved 1.00 Å; less sure, for a rearranged bare slab)", "in the same DFT with Co₂FeAl ending in FeAl, Co₂ at 1.4 Å, FeAl at 2.8 Å, which ranks 0.69 J/m² behind: electron barrier 1.52 eV, hole barrier 0.51 eV, dipole −1.44 eV and work of separation 1.30 J/m², with a bare work function of 4.22 eV for Co₂FeAl and Fe–Zn nearest across (its joined cell's furthest atom, of Te, moved 0.97 Å)"], "bonding": "shortest distance across 2.38 Å (Co–Zn, the film's atom first); contacts within 1.17 times their covalent radii and 0.7 Å of both atoms' shortest: Co–Zn 12.2 per nm² at 2.38–2.89 Å, Co–Te 10.8 per nm² at 2.52–2.56 Å, Fe–Te 1.4 per nm² at 2.90 Å, Al–Te 1.4 per nm² at 3.02 Å", "structure": {"cell_A": [[0.0, 8.606, 0.0], [-8.606, 0.0, 0.0], [0.0, 0.0, 46.08]], "symbols": "Te Zn Zn Te Te Zn Zn Te Te Zn Zn Te Te Zn Zn Te Te Zn Zn Te Te Zn Zn Te Te Zn Zn Te Te Zn Zn Te Te Zn Zn Te Te Zn Zn Te Te Zn Zn Te Te Zn Zn Te Fe Al Co Co Fe Al Co Co Fe Al Co Co Fe Al Co Co Fe Al Co Co Fe Al Co Co Fe Al Co Co Fe Al Co Co Fe Al Co Co Fe Al Co Co Fe Al Co Co Fe Al Co Co Fe Al Co Co Fe Al Co Co Fe Al Co Co Fe Al Co Co Fe Al Co Co Fe Al Co Co Fe Al Co Co Fe Al Co Co Fe Al Co Co Fe Al Co Co Fe Al Co Co Fe Al Co Co Fe Al Co Co", "substrate_atoms": 48, "positions_from_the_learned_potential_A": [[-8.6, 6.44, 6.9], [-1.57, 6.46, 8.83], [-2.73, 2.16, 8.83], [-2.15, 4.31, 10.22], [-6.45, 4.31, 10.22], [-4.3, 4.32, 11.76], [-8.6, 4.28, 11.76], [0.0, 6.45, 13.27], [0.0, 2.15, 13.27], [-2.15, 6.45, 14.79], [-2.15, 2.15, 14.79], [-2.15, 4.3, 16.32], [-6.45, 4.3, 16.32], [-4.3, 4.3, 17.84], [0.0, 4.3, 17.84], [0.0, 6.45, 19.36], [0.0, 2.15, 19.36], [-2.19, 6.31, 20.87], [-2.12, 2.19, 20.89], [-2.33, 4.26, 22.49], [-6.65, 4.37, 22.31], [-8.48, 7.78, 23.91], [-0.15, 5.13, 23.91], [-0.01, 2.15, 24.37], [-4.3, 2.14, 6.9], [-5.87, 2.16, 8.83], [-7.03, 6.46, 8.83], [-6.46, 0.01, 10.22], [-2.15, 0.0, 10.22], [-0.0, 0.02, 11.76], [-4.3, 8.58, 11.76], [-4.3, 2.15, 13.27], [-4.3, 6.45, 13.27], [-6.45, 2.15, 14.79], [-6.45, 6.45, 14.79], [-6.45, 0.0, 16.32], [-2.15, 0.0, 16.32], [0.0, 0.0, 17.84], [-4.3, 0.0, 17.84], [-4.3, 2.15, 19.36], [-4.3, 6.45, 19.36], [-6.48, 2.12, 20.89], [-6.42, 6.59, 20.87], [-6.28, 0.04, 22.49], [-1.98, 8.53, 22.31], [-5.08, 3.64, 24.3], [-3.56, 0.66, 24.29], [-4.31, 6.45, 24.34], [-5.18, 3.87, 39.18], [-7.76, 4.73, 39.18], [-6.04, 5.59, 37.71], [-6.9, 3.01, 37.71], [-7.76, 4.73, 36.25], [-5.18, 3.87, 36.25], [-6.9, 3.01, 34.78], [-6.04, 5.59, 34.78], [-5.18, 3.87, 33.32], [-7.76, 4.73, 33.32], [-6.04, 5.59, 31.85], [-6.9, 3.01, 31.85], [-7.76, 4.73, 30.38], [-5.18, 3.87, 30.38], [-6.9, 3.01, 28.92], [-6.04, 5.59, 28.92], [-5.18, 3.87, 27.45], [-7.76, 4.73, 27.45], [-6.04, 5.59, 25.98], [-6.9, 3.01, 25.98], [-1.73, 5.59, 39.18], [-4.32, 6.45, 39.18], [-2.6, 7.31, 37.71], [-3.46, 4.73, 37.71], [-4.32, 6.45, 36.25], [-1.73, 5.59, 36.25], [-3.46, 4.73, 34.78], [-2.6, 7.31, 34.78], [-1.73, 5.59, 33.32], [-4.32, 6.45, 33.32], [-2.6, 7.31, 31.85], [-3.46, 4.73, 31.85], [-4.32, 6.45, 30.38], [-1.73, 5.59, 30.38], [-3.46, 4.73, 28.92], [-2.6, 7.31, 28.92], [-1.73, 5.59, 27.45], [-4.32, 6.45, 27.45], [-2.6, 7.31, 25.98], [-3.46, 4.73, 25.98], [-3.46, 0.43, 39.18], [-6.04, 1.29, 39.18], [-4.32, 2.15, 37.71], [-5.18, 8.17, 37.71], [-6.04, 1.29, 36.25], [-3.46, 0.43, 36.25], [-5.18, 8.17, 34.78], [-4.32, 2.15, 34.78], [-3.46, 0.43, 33.32], [-6.04, 1.29, 33.32], [-4.32, 2.15, 31.85], [-5.18, 8.17, 31.85], [-6.04, 1.29, 30.38], [-3.46, 0.43, 30.38], [-5.18, 8.17, 28.92], [-4.32, 2.15, 28.92], [-3.46, 0.43, 27.45], [-6.04, 1.29, 27.45], [-4.32, 2.15, 25.98], [-5.18, 8.17, 25.98], [-0.01, 2.15, 39.18], [-2.6, 3.01, 39.18], [-0.87, 3.87, 37.71], [-1.73, 1.29, 37.71], [-2.6, 3.01, 36.25], [-0.01, 2.15, 36.25], [-1.73, 1.29, 34.78], [-0.87, 3.87, 34.78], [-0.01, 2.15, 33.32], [-2.6, 3.01, 33.32], [-0.87, 3.87, 31.85], [-1.73, 1.29, 31.85], [-2.6, 3.01, 30.38], [-0.01, 2.15, 30.38], [-1.73, 1.29, 28.92], [-0.87, 3.87, 28.92], [-0.01, 2.15, 27.45], [-2.6, 3.01, 27.45], [-0.87, 3.87, 25.98], [-1.73, 1.29, 25.98], [-6.9, 7.31, 39.18], [-0.87, 8.17, 39.18], [-7.76, 0.43, 37.71], [-0.01, 6.45, 37.71], [-0.87, 8.17, 36.25], [-6.9, 7.31, 36.25], [-0.01, 6.45, 34.78], [-7.76, 0.43, 34.78], [-6.9, 7.31, 33.32], [-0.87, 8.17, 33.32], [-7.76, 0.43, 31.85], [-0.01, 6.45, 31.85], [-0.87, 8.17, 30.38], [-6.9, 7.31, 30.38], [-0.01, 6.45, 28.92], [-7.76, 0.43, 28.92], [-6.9, 7.31, 27.45], [-0.87, 8.17, 27.45], [-7.76, 0.43, 25.98], [-0.01, 6.45, 25.98]], "relaxed_positions_A": [[-8.6, 6.44, 6.9], [-1.57, 6.46, 8.83], [-2.73, 2.16, 8.83], [-2.15, 4.31, 10.22], [-6.45, 4.31, 10.22], [-4.3, 4.32, 11.76], [-8.6, 4.28, 11.76], [0.0, 6.45, 13.27], [0.0, 2.15, 13.27], [-2.15, 6.45, 14.79], [-2.15, 2.15, 14.79], [-2.15, 4.3, 16.32], [-6.45, 4.3, 16.32], [-4.3, 4.3, 17.84], [0.0, 4.3, 17.84], [0.0, 6.45, 19.36], [0.0, 2.15, 19.36], [-2.19, 6.36, 20.88], [-2.11, 2.24, 20.88], [-2.18, 4.3, 22.51], [-6.47, 4.3, 22.31], [-8.75, 7.75, 23.9], [0.15, 5.13, 23.93], [-0.01, 2.19, 24.53], [-4.3, 2.14, 6.9], [-5.87, 2.16, 8.83], [-7.03, 6.46, 8.83], [-6.46, 0.01, 10.22], [-2.15, 0.0, 10.22], [-0.0, 0.02, 11.76], [-4.3, 8.58, 11.76], [-4.3, 2.15, 13.27], [-4.3, 6.45, 13.27], [-6.45, 2.15, 14.79], [-6.45, 6.45, 14.79], [-6.45, 0.0, 16.32], [-2.15, 0.0, 16.32], [0.0, 0.0, 17.84], [-4.3, 0.0, 17.84], [-4.3, 2.15, 19.36], [-4.3, 6.45, 19.36], [-6.49, 2.08, 20.88], [-6.42, 6.54, 20.89], [-6.42, 0.01, 22.51], [-2.11, 8.6, 22.3], [-4.61, 3.49, 24.05], [-3.98, 0.83, 23.99], [-4.31, 6.44, 24.42], [-5.16, 3.88, 39.24], [-7.74, 4.74, 39.24], [-6.02, 5.6, 37.77], [-6.88, 3.02, 37.77], [-7.74, 4.74, 36.31], [-5.16, 3.88, 36.31], [-6.88, 3.02, 34.84], [-6.02, 5.6, 34.84], [-5.16, 3.88, 33.38], [-7.74, 4.74, 33.38], [-6.02, 5.6, 31.91], [-6.88, 3.02, 31.91], [-7.74, 4.74, 30.43], [-5.16, 3.88, 30.44], [-6.89, 3.02, 28.96], [-6.01, 5.61, 28.97], [-5.14, 3.92, 27.47], [-7.75, 4.72, 27.51], [-6.2, 5.64, 25.94], [-6.71, 3.07, 25.98], [-1.72, 5.6, 39.24], [-4.3, 6.46, 39.24], [-2.58, 7.32, 37.77], [-3.44, 4.74, 37.77], [-4.3, 6.46, 36.31], [-1.72, 5.6, 36.31], [-3.44, 4.74, 34.84], [-2.58, 7.32, 34.84], [-1.72, 5.6, 33.38], [-4.3, 6.46, 33.38], [-2.58, 7.32, 31.91], [-3.44, 4.74, 31.91], [-4.29, 6.46, 30.44], [-1.71, 5.6, 30.44], [-3.44, 4.75, 28.95], [-2.58, 7.32, 28.96], [-1.73, 5.63, 27.49], [-4.29, 6.47, 27.45], [-2.4, 7.37, 25.86], [-3.4, 4.68, 25.99], [-3.44, 0.44, 39.24], [-6.02, 1.3, 39.24], [-4.3, 2.16, 37.77], [-5.16, 8.18, 37.77], [-6.02, 1.3, 36.31], [-3.44, 0.44, 36.31], [-5.16, 8.18, 34.84], [-4.3, 2.16, 34.84], [-3.44, 0.44, 33.38], [-6.02, 1.3, 33.38], [-4.3, 2.16, 31.91], [-5.16, 8.18, 31.91], [-6.02, 1.3, 30.44], [-3.43, 0.45, 30.44], [-5.15, 8.18, 28.98], [-4.3, 2.16, 28.96], [-3.45, 0.42, 27.5], [-6.04, 1.31, 27.54], [-4.38, 2.08, 25.97], [-5.23, 8.28, 25.95], [0.01, 2.16, 39.24], [-2.58, 3.02, 39.24], [-0.85, 3.88, 37.77], [-1.72, 1.3, 37.77], [-2.58, 3.02, 36.31], [0.01, 2.16, 36.31], [-1.72, 1.3, 34.84], [-0.85, 3.88, 34.84], [0.01, 2.16, 33.38], [-2.58, 3.02, 33.38], [-0.85, 3.88, 31.91], [-1.72, 1.3, 31.91], [-2.58, 3.02, 30.43], [0.0, 2.16, 30.44], [-1.71, 1.3, 28.95], [-0.86, 3.87, 28.94], [0.01, 2.16, 27.43], [-2.59, 2.99, 27.47], [-0.92, 4.01, 26.01], [-1.85, 1.19, 25.95], [-6.88, 7.32, 39.24], [-0.85, 8.18, 39.24], [-7.74, 0.44, 37.77], [0.01, 6.46, 37.77], [-0.85, 8.18, 36.31], [-6.88, 7.32, 36.31], [0.01, 6.46, 34.84], [-7.74, 0.44, 34.84], [-6.88, 7.32, 33.38], [-0.85, 8.18, 33.38], [-7.74, 0.44, 31.91], [0.01, 6.46, 31.91], [-0.86, 8.18, 30.44], [-6.88, 7.32, 30.45], [0.0, 6.46, 28.97], [-7.74, 0.45, 28.97], [-6.86, 7.31, 27.54], [-0.82, 8.19, 27.5], [-7.6, 0.3, 25.91], [0.08, 6.47, 25.94]], "largest_force_eV_per_A": 0.05}, "notes_on_the_results": {"warnings": ["ZnTe's bare levels, and so the dipole, are those of its partly filled plane, and may be far from a real surface's. So may the line-up, where the crystals hardly bond."]}, "run_times": ["structure search with the learned potential PET-MAD and D3 (148 atoms): 176 s on 16 vCPUs (AMD EPYC).", "r²SCAN+rVV10 potentials and edges of a bulk crystal in our DFT code (2 atoms): 4 s on 16 vCPUs (AMD EPYC).", "HSE06 band edges of a bulk crystal in our DFT code (2 atoms): 26 s on 16 vCPUs (Intel Xeon).", "r²SCAN+rVV10 relaxation of a slab in our DFT code, 8 runs (48 to 148 atoms): 35 to 3,901 s each on 16 vCPUs (AMD EPYC, Intel Xeon).", "r²SCAN+rVV10 single point of a slab in our DFT code, 3 runs (148 atoms): 451 to 795 s each on 60 vCPUs (AMD EPYC, Intel Xeon).", "r²SCAN+rVV10 single point of a slab in our DFT code, 4 runs (48 to 100 atoms): 57 to 527 s each on 16 vCPUs (AMD EPYC, Intel Xeon)."]}